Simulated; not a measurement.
{"formula": "Ac2AgAu3", "space_group": "Pmm2", "property": "plasma frequency and Fermi velocity", "method": {"name": "r²SCAN", "program": "The DFT code and BoltzTraP2 26.3.1", "known_error": "In our tests on 28 metals, its plasma frequencies missed the measured ones by 13% in the median and were mostly too high, most of all in the magnets Fe and FeSn, at 1.7 and 2.6 times the measured."}, "notes": ["BoltzTraP2 interpolated the bands from 1440 irreducible k-points. The sums over the Fermi surface are at 300 K, without spin–orbit coupling. The plasma frequency is Drude's, unscreened. All electrons are taken to have one mean free path λ, which isn't calculated. Correlations that make electrons heavier are left out."], "values": {"plasma_frequency_eV": 4.87, "rms_fermi_velocity_1e5_m_per_s": 6.67, "resistivity_times_mean_free_path_1e-16_ohm_m2": 14.7, "lowest_plasma_frequency_eV": 3.98, "highest_plasma_frequency_eV": 5.27, "resistivity_times_mean_free_path_along_best_axis_1e-16_ohm_m2": 12.8, "resistivity_times_mean_free_path_along_worst_axis_1e-16_ohm_m2": 20.5}, "structure": {"cell": {"a": 3.999, "b": 4.798, "c": 8.293}, "sites": [["Ac", "1a", 0, 0, 0], ["Ac", "1b", 0, 0.5, 0.4867], ["Ag", "1c", 0.5, 0, 0.6623], ["Au", "1c", 0.5, 0, 0.3311], ["Au", "1d", 0.5, 0.5, 0.1581], ["Au", "1d", 0.5, 0.5, 0.8217]], "relaxed_in": "r²SCAN", "starting_structure": "a guess, made by putting other elements into another crystal's structure, and relaxing or resizing it with learned potentials"}, "ground_state": {"method": "r²SCAN", "program": "dft", "energy_above_hull_meV_per_atom": 0, "magnetic_order": "none"}, "notes_on_the_results": {"notes": ["The plasma frequency is 5.27 eV along c, 5.26 along b and 3.98 along a, with a root mean square of 4.87. On their own k-mesh, these sums have 0.54 states per eV and atom at the Fermi level.", "The resistivity times λ is 12.8 × 10⁻¹⁶ Ω m² along b, 12.9 along c and 20.5 along a, with a harmonic mean of 14.7."]}, "run_times": {"this_property": ["r²SCAN single point with band energies (6 atoms, 280 k-points, bands at 92 k-points): 1.8 min on 4 vCPUs (Intel Xeon).", "r²SCAN single point with band energies, 6 runs (6 atoms, 280 k-points): from 35 s (bands at 230 k-points) to 2.3 min (bands at 1,440 k-points) on 16 vCPUs (Intel Xeon), summing to 5.7 min.", "BoltzTraP2, band interpolation and Boltzmann transport, 4 runs (6 atoms, 5 bands): from 7 s (92 irreducible k-points) to 14 s (1,440 irreducible k-points) on 4 vCPUs (AMD EPYC), summing to 35 s.", "Together these used 1.7 vCPU-hours."]}}